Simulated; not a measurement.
{"formula": "Cs3Rh2O6", "space_group": "R-3", "property": "magnetic ground state among collinear orders", "method": {"name": "r²SCAN", "program": "dft", "known_error": "On oxides and halides that come out as metals without a U in our tests, it told rightly whether a magnet has a net moment or is an antiferromagnet in 25 of 44, and gave moments to 32 of 38 that have no magnetic order. Its competing phases and elements may have used any of our builds. Put on one zero, their energies agreed within 0.13 meV per atom in nine of ten, but about one magnetic run in fifty ended in another state."}, "notes": ["The moments are spins alone, and a site's is that within a sphere whose radius is about 0.4 of its atom's shortest bond. That holds only a third to three quarters of a 4d or 5d ion's spin.", "A label such as Rh1 counts that element's sites, in the structure's order.", "Without a U, r²SCAN can turn an insulating oxide or halide with moments into a metal.", "r²SCAN can give a metal moments that are too large, or that the real one lacks, and can choose the wrong order."], "caution": "Some of these results are doubtful; see the notes after them.", "values": {"magnetic_order": "ferromagnetic", "kind_of_order_is_decided_in_this_method": false, "net_moment_μB_per_formula_unit": 3.0, "magnetisation_T": 0.16, "site_moments_μB": {"Rh1": 0.78, "Rh2": 0.79, "Rh3": 0.74, "O1": 0.18, "O2": 0.18}, "spin_polarisation_at_fermi_level_percent": -98, "whole_band_gap_of_the_insulating_spin_eV": 2.65, "list_of_orders": [{"order": "parallel spins", "energy_meV_per_magnetic_atom": 0}, {"order": "spins opposed in none of the Rh1–Rh3 pairs at 2.63 Å, none of the Rh1–Rh2 pairs at 5.27 Å, 2/3 of the Rh2–Rh3 pairs at 6.92 Å and 2/3 of the Rh1–Rh2 pairs at 7.08 Å", "energy_meV_per_magnetic_atom": 1.1}, {"order": "spins opposed in half of the Rh1–Rh3 pairs at 2.63 Å, all of the Rh1–Rh2 pairs at 5.27 Å, half of the Rh2–Rh3 pairs at 6.92 Å and all of the Rh1–Rh2 pairs at 7.08 Å", "energy_meV_per_magnetic_atom": 27}, {"order": "spins opposed in all of the Rh1–Rh3 pairs at 2.63 Å, all of the Rh1–Rh2 pairs at 5.27 Å, 2/3 of the Rh2–Rh3 pairs at 6.92 Å and 1/3 of the Rh1–Rh2 pairs at 7.08 Å (0.2 to 0.8 μB on Rh)", "energy_meV_per_magnetic_atom": 55}]}, "structure": {"cell": {"a": 11.882, "c": 10.546}, "sites": [["Cs", "18f", 0.0288, 0.4026, 0.3249], ["Rh", "3a", 0, 0, 0], ["Rh", "3b", 0, 0, 0.5], ["Rh", "6c", 0, 0, 0.2499], ["O", "18f", 0.021, 0.1356, 0.3765], ["O", "18f", 0.0317, 0.1381, 0.8743]], "relaxed_in": "r²SCAN", "starting_structure": "a guess, made by putting other elements into another crystal's structure, and relaxing or resizing it with learned potentials"}, "ground_state": {"method": "r²SCAN", "program": "dft", "energy_above_hull_meV_per_atom": 0}, "notes_on_the_results": {"notes": ["By their coarse meshes of k-points, the list's energies can be several meV off.", "The polarisation is averaged over about 0.1 eV, and is negative since it favours the minority spin.", "The magnetic order is undecided, since an order that lay near or below parallel spins in rougher runs has no final run on this structure. The values are for the lowest that has one.", "This is the lowest state found from 12 collinear starts. The list's distances and energies, per Rh, are from rougher runs with fewer k-points, on the structure to which parallel spins first relaxed. With the full k-points, and relaxed only where that promised a gain, the best other state of short period lies 15.6 meV per Rh higher. An order that turns over less often, as with two layers up and two down, or unevenly, as with one spin in four, lies closer to parallel spins, at +13.0 meV per Rh with the full k-points, but isn't counted as the best other state. At least one more order whose period is longer than the shortest in its direction lies closer too, and isn't counted either. The list leaves out further states, from +27 up.", "Parallel spins gain 15.7 meV per Rh by a distortion that changes the crystal's symmetry, to which an opposed order led.", "A distortion to a lower symmetry shifts atoms by up to 0.03 Å, which is averaged out in the structure that is given.", "Another order, which lay 1.1 meV per Rh above parallel spins in the rougher runs, has no final run on this state's structure. So their lead may be smaller.", "It is a half-metal, with its gap in the majority spin.", "The ground state leaves out spin–orbit coupling, which is strong on Rh, and can change or remove the moments, and with them the order and any gap."]}}